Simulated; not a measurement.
{"material": "I-42d SiO₂(100) on R-3m KBiS₂(10-14)", "family": "junctions of semiconductors and insulators", "design": {"substrate": "KBiS2", "film": "SiO2 I-42d", "fit": 1}, "method": "One abrupt interface between two stoichiometric slabs in vacuum, at 0 K, with the film strained to the substrate. Indices are on the axes of each space group's standard setting. Each crystal was relaxed beforehand in r²SCAN+rVV10 in VASP. The learned potential PET-MAD ranked its faces and endings, and with D3 chose the arrangement, and but for magnetic metals and some other magnets set the film's thinning and inner displacements and each slab's far face, which DFT holds as they are. r²SCAN+rVV10 in our DFT code (PAW, 480 eV, dipole correction) relaxed up to 6 Å on each side of the interface, and the same atoms of each slab alone, for up to three pairs of endings. The values are those of the pair with the highest work of separation less the cost of its two cuts, which is the potential's less what the bare slabs gain in DFT. That pair's bare film is then compared, by its shape, with a table, made once beforehand, of the substrates that this library's calculations relaxed for the same cut of its face. Here the most like of them lies clearly above the lowest in a cell that tiles this one, of those with no more paired anions. So the film is also started from that lowest slab, strained to fit, and relaxed and run in the same way as the search's. It ends 0.79 J/m² lower, so the work of separation, the film's bare levels and the dipole are that film's. The field that carries the film's band edges to the interface in the joined cell is still fitted with the search's own film. Band edges are those of the unstrained bulk crystals in HSE06, plus any spin–orbit shift, lined up by the atoms' potentials in each slab's middle, and followed to the interface along any field there. The spin–orbit shifts of KBiS₂ are HSE06's own, on that build. They're how far the whole zone's edges move, against the mean potential, when the coupling is turned on.", "check_against_measurements": {"summary": "The valence offsets were compared with published measurements on 103 pairs, whatever face was measured, and the conduction offsets on 40, many of them derived from measured gaps. They were 0.91 and 0.93 eV off (root mean square). Half of the valence offsets were within 0.38 eV, but 19 missed by over 1 eV, and the worst by 3.9 eV. Sorted afterwards, those with a face that is said to be made neutral by a partly filled plane, or with a warning of a field, did no better than predicting no change, and those with a gap of over 6 eV were about 1.2 eV off. The work and the dipole are unchecked. About a fifth of the library was added after this comparison: most of its magnets, ordered alloys and semimetals, every crystal of over 24 atoms, and those with Pr, Nd or a noble gas.", "properties": {"valence offset": {"bar": "missed, with a mean error in a change of 0.92 eV, against a bar of 0.35 and 1.76 for predicting no change", "least_change_taken_as_resolved": "0.95 eV"}, "conduction offset": {"bar": "missed, with a mean error in a change of 0.70 eV, against a bar of 0.35 and 1.42 for predicting no change", "least_change_taken_as_resolved": "0.95 eV"}}}, "known_limit": "Our DFT code often warns that a k-mesh, which is shifted off Γ, lacks the crystal's symmetry. For 107 bulk crystals with that warning, the HSE06 gaps were within 0.1 eV of VASP's. Its effect on the slabs is untested.", "warnings": ["Nothing tests how far the two crystals would react in time, or whether this interface could be grown. Other faces, endings or oxygen contents can give very different values."], "caution": "Some of these results are doubtful; see the notes after them.", "substrate": {"formula": "KBiS2", "space_group": "R-3m", "lattice_lengths_A": [4.108, 4.108, 22.064], "face": "(10-14)", "cells_in_the_ending": 1, "outer_planes_before_relaxing": "KBiS₂, KBiS₂ at 3.1 Å", "on_the_relaxed_bare_face": "each element's outermost atom lies at a depth of 0.0 Å for K, 0.1 Å for S and 0.3 Å for Bi", "hse06_gap_eV": 1.55, "r2scan_rvv10_gap_without_spin_orbit_coupling_eV": 1.78, "spin_orbit_coupling_included": true, "bare_ionisation_energy_eV": 5.11, "bare_electron_affinity_eV": 3.56}, "film": {"formula": "SiO2", "space_group": "I-42d", "lattice_lengths_A": [4.886, 4.886, 7.298], "face": "(100)", "cells_in_the_ending": 1, "outer_planes_before_relaxing": "O, O at 0.7 Å, Si₂ at 1.2 Å, O at 1.7 Å (the cut goes through a plane of O₂, and leaves it partly filled, with O)", "on_the_relaxed_bare_face": "each element's outermost atom lies at a depth of 0.0 Å for O and 1.2 Å for Si", "note": "The lattice lengths are the unstrained crystal's, and the bare levels the strained film's.", "hse06_gap_eV": 7.83, "r2scan_rvv10_gap_without_spin_orbit_coupling_eV": 6.53, "spin_orbit_coupling_included": false, "bare_ionisation_energy_eV": 9.75, "bare_electron_affinity_eV": 1.92}, "fit": "3 cells of SiO₂(100) on 3 of KBiS₂(10-14), with [011] along [20-2-1], in 107.9 Å² and 228 atoms; the film is strained by +3.1% and −2.2% in the plane and +0.7% along its normal", "values": {"valence_offset_eV": null, "conduction_offset_eV": null, "work_of_separation_J_per_m2": null, "shortest_distance_across_A": 2.09, "interface_dipole_eV": null, "alignment": null}, "standard_errors": {}, "definitions": {"valence_offset_eV": "The film's valence edge less the substrate's.", "conduction_offset_eV": "The film's conduction edge less the substrate's.", "work_of_separation_J_per_m2": "The energy to part the interface into two relaxed slabs, with the film still strained.", "shortest_distance_across_A": "The shortest distance between an atom of the substrate and one of the film.", "interface_dipole_eV": "How far joining raises the film's levels against the substrate's, from where a common vacuum level puts them."}, "search": ["KBiS₂ ends, before relaxing and in one cell of its face, in KBiS₂, KBiS₂ at 3.1 Å", "SiO₂ ends, before relaxing and in one cell of its face, in O, O at 0.7 Å, Si₂ at 1.2 Å, O at 1.7 Å (the cut goes through a plane of O₂, and leaves it partly filled, with O)"], "other_endings": [], "bonding": "shortest distance across 2.09 Å (Si–S, the film's atom first); contacts within 1.17 times their covalent radii and 0.7 Å of both atoms' shortest: Si–S 1.9 per nm² at 2.09–2.13 Å, O–Bi 1.9 per nm² at 2.17–2.29 Å, O–K 2.8 per nm² at 2.45–2.74 Å", "structure": {"cell_A": [[0.0, 8.752, 0.0], [-12.324, 0.0, 0.0], [0.0, 0.0, 53.76]], "symbols": "S K Bi S S K Bi S S K Bi S S K Bi S S K Bi S S K Bi S S K Bi S S K Bi S S K Bi S S K Bi S S K Bi S S K Bi S S K Bi S S K Bi S S K Bi S S K Bi S S K Bi S S K Bi S S K Bi S S K Bi S S K Bi S O O Si Si O O O O Si Si O O O O Si Si O O O O Si Si O O O O Si Si O O O O Si Si O O O O Si Si O O O O Si Si O O O O Si Si O O O O Si Si O O O O Si Si O O O O Si Si O O O O Si Si O O O O Si Si O O O O Si Si O O O O Si Si O O O O Si Si O O O O Si Si O O O O Si Si O O O O Si Si O O O O Si Si O O O O Si Si O O O O Si Si O O O O Si Si O O", "substrate_atoms": 84, "positions_from_the_learned_potential_A": [[-6.16, 8.37, 6.99], [-4.1, 5.93, 6.89], [-4.11, 1.42, 7.18], [-6.16, 3.55, 7.24], [-4.11, 1.49, 9.79], [-6.16, 7.83, 10.04], [-6.16, 3.57, 9.91], [-4.11, 5.46, 10.13], [-6.16, 3.45, 12.89], [-4.11, 1.04, 13.04], [-4.11, 5.41, 13.04], [-6.16, 7.38, 13.18], [-4.11, 5.38, 15.88], [-6.16, 2.97, 16.03], [-6.16, 7.34, 16.03], [-4.11, 0.56, 16.17], [-6.16, 7.31, 18.87], [-4.11, 4.9, 19.01], [-4.11, 0.52, 19.01], [-6.16, 2.49, 19.16], [-4.18, 0.49, 21.84], [-6.15, 6.79, 22.01], [-6.04, 2.46, 21.81], [-4.14, 4.34, 22.06], [-6.74, 2.83, 26.4], [-8.58, 8.58, 25.24], [-8.17, 4.69, 25.16], [-6.21, 6.31, 25.04], [-2.05, 8.37, 6.99], [-12.32, 5.93, 6.89], [-0.0, 1.42, 7.18], [-2.05, 3.55, 7.24], [-12.32, 1.49, 9.79], [-2.05, 7.83, 10.04], [-2.05, 3.57, 9.91], [-12.32, 5.46, 10.13], [-2.05, 3.45, 12.89], [-0.0, 1.04, 13.04], [-0.0, 5.41, 13.04], [-2.05, 7.38, 13.18], [-0.0, 5.38, 15.88], [-2.05, 2.97, 16.03], [-2.05, 7.34, 16.03], [-0.0, 0.56, 16.17], [-2.05, 7.31, 18.87], [-0.0, 4.9, 19.01], [-0.0, 0.52, 19.01], [-2.05, 2.49, 19.16], [-12.31, 0.47, 21.81], [-2.06, 6.83, 22.0], [-2.0, 2.48, 22.11], [-0.02, 4.37, 22.26], [-2.13, 2.24, 24.82], [-4.4, 0.13, 25.27], [-3.9, 4.71, 25.24], [-2.31, 6.58, 24.94], [-10.27, 8.37, 6.99], [-8.21, 5.93, 6.89], [-8.22, 1.42, 7.18], [-10.27, 3.55, 7.24], [-8.21, 1.49, 9.79], [-10.27, 7.83, 10.04], [-10.27, 3.57, 9.91], [-8.21, 5.46, 10.13], [-10.27, 3.45, 12.89], [-8.22, 1.04, 13.04], [-8.22, 5.41, 13.04], [-10.27, 7.38, 13.18], [-8.22, 5.38, 15.88], [-10.27, 2.97, 16.03], [-10.27, 7.34, 16.03], [-8.22, 0.56, 16.17], [-10.27, 7.31, 18.87], [-8.22, 4.9, 19.01], [-8.22, 0.52, 19.01], [-10.27, 2.49, 19.16], [-8.24, 0.41, 21.84], [-10.37, 6.82, 22.08], [-10.31, 2.4, 22.08], [-8.21, 4.43, 22.48], [-10.35, 2.23, 24.7], [-0.4, 0.03, 26.45], [-12.32, 3.79, 25.31], [-10.86, 6.14, 26.5], [-2.55, 8.65, 46.87], [-11.07, 8.43, 46.19], [-10.65, 6.81, 45.82], [-11.68, 0.78, 45.28], [-0.84, 1.25, 45.24], [-10.7, 1.63, 44.38], [-11.45, 6.72, 44.36], [-11.16, 4.15, 43.65], [-10.61, 2.73, 43.15], [-11.63, 5.64, 43.18], [-9.07, 2.74, 42.71], [-2.49, 0.19, 41.92], [-11.53, 2.22, 41.94], [-11.12, 8.51, 41.18], [-2.38, 1.22, 40.68], [-11.64, 1.2, 40.68], [-0.85, 1.22, 40.17], [-10.69, 1.65, 39.46], [-11.54, 6.61, 39.45], [-11.12, 4.13, 38.72], [-10.6, 2.68, 38.22], [-11.64, 5.58, 38.22], [-9.07, 2.68, 37.71], [-2.48, 0.19, 37.0], [-11.54, 2.23, 37.0], [-11.12, 8.51, 36.26], [-2.38, 1.22, 35.76], [-11.64, 1.2, 35.76], [-0.85, 1.22, 35.25], [-10.69, 1.65, 34.54], [-11.54, 6.61, 34.54], [-11.12, 4.13, 33.8], [-10.6, 2.68, 33.3], [-11.64, 5.58, 33.3], [-9.07, 2.66, 32.79], [-2.41, 0.13, 32.13], [-11.58, 2.24, 32.07], [-10.93, 8.62, 31.27], [-2.44, 1.07, 30.85], [-11.68, 1.23, 30.81], [-0.92, 1.05, 30.3], [-10.92, 1.83, 29.53], [-11.38, 6.88, 29.5], [-11.42, 4.38, 28.96], [-10.95, 2.95, 28.36], [-11.83, 5.83, 28.35], [-9.37, 3.01, 27.91], [-11.95, 2.57, 27.17], [-6.66, 2.81, 46.87], [-2.86, 2.59, 46.19], [-2.44, 0.98, 45.82], [-3.47, 3.7, 45.28], [-4.95, 4.17, 45.24], [-2.48, 4.55, 44.38], [-3.24, 0.89, 44.36], [-2.95, 7.07, 43.65], [-2.4, 5.65, 43.15], [-3.41, 8.55, 43.18], [-0.85, 5.66, 42.71], [-6.59, 3.11, 41.92], [-3.32, 5.13, 41.94], [-2.91, 2.67, 41.18], [-6.49, 4.14, 40.68], [-3.42, 4.12, 40.68], [-4.96, 4.14, 40.17], [-2.48, 4.57, 39.46], [-3.33, 0.77, 39.45], [-2.91, 7.05, 38.72], [-2.38, 5.6, 38.22], [-3.42, 8.5, 38.22], [-0.85, 5.59, 37.71], [-6.59, 3.11, 37.0], [-3.33, 5.15, 37.0], [-2.91, 2.67, 36.26], [-6.49, 4.14, 35.76], [-3.42, 4.12, 35.76], [-4.96, 4.14, 35.25], [-2.48, 4.57, 34.54], [-3.33, 0.77, 34.54], [-2.91, 7.05, 33.8], [-2.38, 5.6, 33.3], [-3.42, 8.5, 33.3], [-0.85, 5.59, 32.78], [-6.68, 3.12, 31.99], [-3.36, 5.05, 32.14], [-2.91, 2.55, 31.26], [-6.45, 4.09, 30.73], [-3.39, 4.04, 30.88], [-4.9, 3.99, 30.3], [-2.4, 4.62, 29.76], [-3.6, 0.43, 29.87], [-3.66, 6.76, 28.87], [-2.62, 5.51, 28.43], [-4.5, 8.08, 29.12], [-1.12, 6.08, 28.13], [-3.33, 4.64, 27.32], [-10.77, 5.73, 46.87], [-6.96, 5.51, 46.19], [-6.54, 3.9, 45.82], [-7.57, 6.62, 45.28], [-9.05, 7.09, 45.24], [-6.59, 7.47, 44.38], [-7.35, 3.8, 44.36], [-7.06, 1.24, 43.65], [-6.5, 8.56, 43.15], [-7.52, 2.72, 43.18], [-4.96, 8.57, 42.71], [-10.7, 6.03, 41.92], [-7.43, 8.05, 41.94], [-7.02, 5.59, 41.18], [-10.6, 7.06, 40.68], [-7.53, 7.04, 40.68], [-9.07, 7.05, 40.17], [-6.59, 7.49, 39.46], [-7.44, 3.69, 39.45], [-7.02, 1.21, 38.72], [-6.49, 8.52, 38.22], [-7.53, 2.66, 38.22], [-4.96, 8.51, 37.71], [-10.69, 6.03, 37.0], [-7.44, 8.07, 37.0], [-7.02, 5.59, 36.26], [-10.6, 7.06, 35.76], [-7.53, 7.04, 35.76], [-9.07, 7.05, 35.25], [-6.59, 7.49, 34.54], [-7.44, 3.69, 34.54], [-7.02, 1.21, 33.8], [-6.49, 8.52, 33.3], [-7.53, 2.66, 33.3], [-4.96, 8.51, 32.76], [-10.72, 6.09, 32.03], [-7.4, 8.06, 32.07], [-6.79, 5.62, 31.16], [-10.48, 7.13, 30.81], [-7.37, 7.06, 30.82], [-8.9, 7.05, 30.31], [-6.2, 7.77, 29.73], [-7.36, 3.77, 29.43], [-7.41, 1.27, 28.85], [-6.86, 8.61, 28.26], [-7.81, 2.74, 28.26], [-5.23, 0.01, 27.84], [-7.81, 7.76, 27.43]], "relaxed_positions_A": [[-6.16, 8.37, 6.99], [-4.1, 5.93, 6.89], [-4.11, 1.42, 7.18], [-6.16, 3.55, 7.24], [-4.11, 1.49, 9.79], [-6.16, 7.83, 10.04], [-6.16, 3.57, 9.91], [-4.11, 5.46, 10.13], [-6.16, 3.45, 12.89], [-4.11, 1.04, 13.04], [-4.11, 5.41, 13.04], [-6.16, 7.38, 13.18], [-4.11, 5.38, 15.88], [-6.16, 2.97, 16.03], [-6.16, 7.34, 16.03], [-4.11, 0.56, 16.17], [-6.16, 7.31, 18.87], [-4.11, 4.9, 19.01], [-4.11, 0.52, 19.01], [-6.16, 2.49, 19.16], [-4.19, 0.49, 21.86], [-6.14, 6.79, 22.02], [-6.03, 2.44, 21.81], [-4.13, 4.33, 22.07], [-6.72, 2.8, 26.4], [-8.65, 8.52, 25.2], [-8.2, 4.64, 25.14], [-6.23, 6.28, 25.08], [-2.05, 8.37, 6.99], [-12.32, 5.93, 6.89], [-0.0, 1.42, 7.18], [-2.05, 3.55, 7.24], [-12.32, 1.49, 9.79], [-2.05, 7.83, 10.04], [-2.05, 3.57, 9.91], [-12.32, 5.46, 10.13], [-2.05, 3.45, 12.89], [0.0, 1.04, 13.04], [0.0, 5.41, 13.04], [-2.05, 7.38, 13.18], [0.0, 5.38, 15.88], [-2.05, 2.97, 16.03], [-2.05, 7.34, 16.03], [0.0, 0.56, 16.17], [-2.05, 7.31, 18.87], [0.0, 4.9, 19.01], [0.0, 0.52, 19.01], [-2.05, 2.49, 19.16], [-12.3, 0.46, 21.83], [-2.06, 6.83, 22.0], [-2.01, 2.47, 22.07], [-0.02, 4.36, 22.3], [-2.14, 2.26, 24.81], [-4.46, 0.17, 25.19], [-3.92, 4.73, 25.21], [-2.36, 6.63, 24.95], [-10.27, 8.37, 6.99], [-8.21, 5.93, 6.89], [-8.22, 1.42, 7.18], [-10.27, 3.55, 7.24], [-8.21, 1.49, 9.79], [-10.27, 7.83, 10.04], [-10.27, 3.57, 9.91], [-8.21, 5.46, 10.13], [-10.27, 3.45, 12.89], [-8.22, 1.04, 13.04], [-8.22, 5.41, 13.04], [-10.27, 7.38, 13.18], [-8.22, 5.38, 15.88], [-10.27, 2.97, 16.03], [-10.27, 7.34, 16.03], [-8.22, 0.56, 16.17], [-10.27, 7.31, 18.87], [-8.22, 4.9, 19.01], [-8.22, 0.52, 19.01], [-10.27, 2.49, 19.16], [-8.23, 0.43, 21.87], [-10.36, 6.81, 22.04], [-10.31, 2.37, 22.05], [-8.21, 4.42, 22.5], [-10.34, 2.23, 24.7], [-0.38, 0.09, 26.37], [-12.34, 3.77, 25.25], [-10.86, 6.2, 26.48], [-2.57, 8.67, 46.83], [-11.08, 8.44, 46.15], [-10.66, 6.83, 45.78], [-11.69, 0.8, 45.24], [-0.85, 1.27, 45.21], [-10.71, 1.65, 44.35], [-11.47, 6.74, 44.33], [-11.18, 4.17, 43.62], [-10.62, 2.75, 43.11], [-11.64, 5.66, 43.15], [-9.08, 2.76, 42.67], [-2.5, 0.21, 41.88], [-11.55, 2.23, 41.9], [-11.13, 8.52, 41.14], [-2.39, 1.24, 40.64], [-11.65, 1.22, 40.64], [-0.86, 1.24, 40.13], [-10.7, 1.67, 39.42], [-11.55, 6.63, 39.42], [-11.13, 4.15, 38.68], [-10.61, 2.7, 38.18], [-11.65, 5.6, 38.18], [-9.08, 2.69, 37.67], [-2.49, 0.21, 36.96], [-11.55, 2.25, 36.96], [-11.13, 8.52, 36.22], [-2.39, 1.24, 35.73], [-11.65, 1.22, 35.72], [-0.86, 1.24, 35.21], [-10.7, 1.67, 34.5], [-11.55, 6.63, 34.5], [-11.13, 4.15, 33.76], [-10.61, 2.7, 33.27], [-11.65, 5.6, 33.26], [-9.08, 2.68, 32.77], [-2.42, 0.15, 32.11], [-11.6, 2.25, 32.06], [-10.92, 8.64, 31.26], [-2.44, 1.09, 30.81], [-11.68, 1.25, 30.78], [-0.91, 1.05, 30.28], [-10.91, 1.86, 29.52], [-11.4, 6.9, 29.47], [-11.4, 4.41, 28.94], [-10.94, 2.97, 28.32], [-11.81, 5.85, 28.3], [-9.35, 3.01, 27.9], [-11.96, 2.58, 27.16], [-6.67, 2.83, 46.83], [-2.87, 2.61, 46.15], [-2.45, 1.0, 45.78], [-3.48, 3.72, 45.24], [-4.96, 4.19, 45.21], [-2.5, 4.57, 44.35], [-3.25, 0.9, 44.33], [-2.96, 7.09, 43.62], [-2.41, 5.66, 43.11], [-3.42, 8.57, 43.15], [-0.86, 5.67, 42.67], [-6.61, 3.13, 41.88], [-3.33, 5.15, 41.9], [-2.92, 2.69, 41.14], [-6.5, 4.16, 40.64], [-3.44, 4.14, 40.64], [-4.97, 4.15, 40.13], [-2.49, 4.59, 39.42], [-3.34, 0.79, 39.42], [-2.92, 7.07, 38.68], [-2.39, 5.62, 38.18], [-3.44, 8.51, 38.18], [-0.86, 5.61, 37.67], [-6.6, 3.13, 36.96], [-3.34, 5.17, 36.96], [-2.92, 2.69, 36.22], [-6.5, 4.16, 35.73], [-3.44, 4.14, 35.72], [-4.97, 4.15, 35.21], [-2.49, 4.59, 34.5], [-3.34, 0.79, 34.5], [-2.92, 7.07, 33.76], [-2.39, 5.62, 33.27], [-3.44, 8.51, 33.26], [-0.86, 5.61, 32.76], [-6.69, 3.15, 31.98], [-3.38, 5.06, 32.11], [-2.91, 2.56, 31.24], [-6.45, 4.12, 30.69], [-3.39, 4.06, 30.84], [-4.91, 3.99, 30.28], [-2.4, 4.64, 29.74], [-3.6, 0.45, 29.83], [-3.64, 6.78, 28.86], [-2.61, 5.52, 28.4], [-4.49, 8.09, 29.08], [-1.11, 6.08, 28.1], [-3.33, 4.65, 27.3], [-10.78, 5.75, 46.83], [-6.97, 5.53, 46.15], [-6.56, 3.91, 45.78], [-7.59, 6.63, 45.24], [-9.07, 7.11, 45.21], [-6.6, 7.48, 44.35], [-7.36, 3.82, 44.33], [-7.07, 1.25, 43.62], [-6.52, 8.58, 43.11], [-7.53, 2.74, 43.15], [-4.97, 8.59, 42.67], [-10.71, 6.05, 41.88], [-7.44, 8.07, 41.9], [-7.03, 5.61, 41.14], [-10.61, 7.08, 40.64], [-7.54, 7.06, 40.64], [-9.08, 7.07, 40.13], [-6.6, 7.5, 39.42], [-7.45, 3.71, 39.42], [-7.03, 1.23, 38.68], [-6.5, 8.54, 38.18], [-7.54, 2.68, 38.18], [-4.97, 8.53, 37.67], [-10.7, 6.05, 36.96], [-7.45, 8.09, 36.96], [-7.03, 5.61, 36.22], [-10.61, 7.08, 35.73], [-7.54, 7.06, 35.72], [-9.08, 7.07, 35.21], [-6.6, 7.5, 34.5], [-7.45, 3.71, 34.5], [-7.03, 1.23, 33.76], [-6.5, 8.54, 33.27], [-7.54, 2.68, 33.26], [-4.97, 8.54, 32.74], [-10.73, 6.12, 32.01], [-7.41, 8.07, 32.04], [-6.78, 5.65, 31.15], [-10.48, 7.15, 30.77], [-7.37, 7.08, 30.78], [-8.9, 7.05, 30.29], [-6.21, 7.79, 29.7], [-7.37, 3.82, 29.41], [-7.37, 1.32, 28.9], [-6.86, 8.67, 28.24], [-7.79, 2.75, 28.24], [-5.24, 0.03, 27.81], [-7.85, 7.85, 27.43]], "largest_force_eV_per_A": 0.077}, "notes_on_the_results": {"warnings": ["Alone, the slab of SiO₂ has states deep in its gap, as a face that isn't fully reconstructed does. Its bare levels, the dipole and the work may therefore be far from a real surface's, and so may the line-up where the crystals hardly bond.", "The joined cell has rearranged, moving an atom of S in KBiS₂ by 1.7 Å and an atom of Si in SiO₂ by 1.4 Å, and another search could end elsewhere.", "Alone, the slab of SiO₂ has rearranged, moving an atom of O by 2.0 Å. Its bare levels are that slab's, and the work is measured against it.", "The joined cell is the search's own, and wasn't started again from the lower bare film, so it may not be the lowest. A lower one would have a higher work, and could have another line-up and dipole.", "The comparison with measurements had each search's own bare slabs and joined cell, so it doesn't test a work that is found this way.", "The comparison with measurements had no search of the whole zone, and took every spin–orbit shift from r²SCAN, so it doesn't test how the edges of KBiS₂ are found here."], "why_null": "Values of valence_offset_eV, conduction_offset_eV, work_of_separation_J_per_m2, interface_dipole_eV and alignment that aren't known to be sound are left out."}, "run_times": ["structure search with the learned potential PET-MAD and D3 (228 atoms): 623 s on 16 vCPUs (Intel Xeon).", "r²SCAN+rVV10 potentials and edges of a bulk crystal in our DFT code, 2 runs (4 to 6 atoms): 5 to 6 s each on 16 vCPUs (AMD EPYC).", "HSE06 band edges of a bulk crystal in our DFT code, 2 runs (4 to 6 atoms): 7 to 8 s each on 16 vCPUs (AMD EPYC).", "r²SCAN+rVV10 relaxation of a slab in our DFT code, 3 runs (84 to 228 atoms): 44 to 694 s each on 16 vCPUs (AMD EPYC, Intel Xeon).", "r²SCAN+rVV10 single point of a slab in our DFT code, 3 runs (84 to 228 atoms): 40 to 257 s each on 16 vCPUs (AMD EPYC).", "r²SCAN+rVV10 relaxation of the film that starts from the table's slab in our DFT code (144 atoms): 194 s on 16 vCPUs (Intel Xeon).", "r²SCAN+rVV10 single point of the film that starts from the table's slab in our DFT code (144 atoms): 129 s on 16 vCPUs (Intel Xeon).", "HSE06 band edges of KBiS₂, at listed points and over the zone, in our DFT code (4 atoms): 15 s on 16 vCPUs (AMD EPYC).", "HSE06 band edges of KBiS₂ over the zone, without and with spin–orbit coupling, each started from r²SCAN, in our DFT code (4 atoms): 42 s on 16 vCPUs (Intel Xeon).", "HSE06 band edges of SiO₂, at listed points and over the zone, in our DFT code (6 atoms): 9 s on 16 vCPUs (AMD EPYC)."]}